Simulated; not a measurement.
{"material": "Pbcn CaB₂O₄(001) on R-3m RbErS₂(10-14)", "family": "junctions of semiconductors and insulators", "design": {"substrate": "RbErS2", "film": "CaB2O4", "fit": 1}, "method": "One abrupt interface between two stoichiometric slabs in vacuum, at 0 K, with the film strained to the substrate. Indices are on the axes of each space group's standard setting. Each crystal was relaxed beforehand in r²SCAN+rVV10 in VASP. The learned potential PET-MAD ranked its faces and endings, and with D3 chose the arrangement, and but for magnetic metals and some other magnets set the film's thinning and inner displacements and each slab's far face, which DFT holds as they are. r²SCAN+rVV10 in our DFT code (PAW, 480 eV, dipole correction) relaxed up to 6 Å on each side of the interface, and the same atoms of each slab alone, for up to three pairs of endings. The values are those of the pair with the highest work of separation less the cost of its two cuts, which is the potential's less what the bare slabs gain in DFT. Band edges are those of the unstrained bulk crystals in HSE06, plus any spin–orbit shift from r²SCAN in VASP, lined up by the atoms' potentials in each slab's middle, and followed to the interface along any field there.", "check_against_measurements": {"summary": "The valence offsets were compared with published measurements on 103 pairs, whatever face was measured, and the conduction offsets on 40, many of them derived from measured gaps. They were 0.91 and 0.93 eV off (root mean square). Half of the valence offsets were within 0.38 eV, but 19 missed by over 1 eV, and the worst by 3.9 eV. Sorted afterwards, those with a face that is said to be made neutral by a partly filled plane, or with a warning of a field, did no better than predicting no change, and those with a gap of over 6 eV were about 1.2 eV off. The work and the dipole are unchecked. About a fifth of the library was added after this comparison: most of its magnets, ordered alloys and semimetals, every crystal of over 24 atoms, and those with Pr, Nd or a noble gas.", "properties": {"valence offset": {"bar": "missed, with a mean error in a change of 0.92 eV, against a bar of 0.35 and 1.76 for predicting no change", "least_change_taken_as_resolved": "0.95 eV"}, "conduction offset": {"bar": "missed, with a mean error in a change of 0.70 eV, against a bar of 0.35 and 1.42 for predicting no change", "least_change_taken_as_resolved": "0.95 eV"}}}, "known_limit": "Where our DFT code holds a lanthanide's 4f shell in the core, it uses pslibrary's PAW files with an added f projector. That projector was set by agreement with VASP, so a repeat in VASP isn't wholly independent.", "warnings": ["The 4f electrons of Er are held in the core, as for a trivalent atom, by pslibrary's PAW files with an added f projector that was set by agreement with VASP.", "Only those faces of CaB₂O₄ that have small cells were tried, so it may have one of lower energy.", "Nothing tests how far the two crystals would react in time, or whether this interface could be grown. Other faces, endings or oxygen contents can give very different values."], "substrate": {"formula": "RbErS2", "space_group": "R-3m", "lattice_lengths_A": [3.999, 3.999, 22.825], "face": "(10-14)", "cells_in_the_ending": 1, "outer_planes_before_relaxing": "RbErS, S at 0.5 Å, RbErS at 3.1 Å", "on_the_relaxed_bare_face": "each element's outermost atom lies at a depth of 0.0 Å for Rb, 0.1 Å for S and 0.5 Å for Er", "hse06_gap_eV": 3.16, "r2scan_rvv10_gap_without_spin_orbit_coupling_eV": 2.63, "spin_orbit_coupling_included": true, "bare_ionisation_energy_eV": 5.13, "bare_electron_affinity_eV": 1.96}, "film": {"formula": "CaB2O4", "space_group": "Pbcn", "lattice_lengths_A": [11.622, 4.276, 6.104], "face": "(001)", "cells_in_the_ending": 1, "outer_planes_before_relaxing": "B₂O₂, O₂ at 0.3 Å, Ca₂ at 1.0 Å, B₂O₂ at 1.6 Å", "on_the_relaxed_bare_face": "each element's outermost atom lies at a depth of 0.0 Å for B, 0.0 Å for O and 0.7 Å for Ca", "note": "The lattice lengths are the unstrained crystal's, and the bare levels the strained film's.", "hse06_gap_eV": 7.22, "r2scan_rvv10_gap_without_spin_orbit_coupling_eV": 5.96, "spin_orbit_coupling_included": false, "bare_ionisation_energy_eV": 7.13, "bare_electron_affinity_eV": -0.09}, "fit": "2 cells of CaB₂O₄(001) on 3 of RbErS₂(10-14), with [010] along [20-2-1], in 106.8 Å² and 252 atoms; the film is strained by +4.1% and +3.2% in the plane and −3.5% along its normal", "values": {"valence_offset_eV": -2.58, "conduction_offset_eV": 1.48, "work_of_separation_J_per_m2": 0.55, "shortest_distance_across_A": 2.27, "interface_dipole_eV": -0.58, "alignment": "straddling (type I), with the lower conduction edge in RbErS₂ and the higher valence edge in RbErS₂"}, "standard_errors": {}, "definitions": {"valence_offset_eV": "The film's valence edge less the substrate's.", "conduction_offset_eV": "The film's conduction edge less the substrate's.", "work_of_separation_J_per_m2": "The energy to part the interface into two relaxed slabs, with the film still strained.", "shortest_distance_across_A": "The shortest distance between an atom of the substrate and one of the film.", "interface_dipole_eV": "How far joining raises the film's levels against the substrate's, from where a common vacuum level puts them."}, "search": ["the learned potential PET-MAD, with D3's dispersion, relaxed 32 placings, and has a work of separation of 0.56 J/m² for this one", "RbErS₂ ends, before relaxing and in one cell of its face, in RbErS, S at 0.5 Å, RbErS at 3.1 Å", "CaB₂O₄ ends, before relaxing and in one cell of its face, in B₂O₂, O₂ at 0.3 Å, Ca₂ at 1.0 Å, B₂O₂ at 1.6 Å", "the potential has no spin, and was given Y in place of Er"], "other_endings": [], "bonding": "shortest distance across 2.27 Å (O–Er, the film's atom first); contacts within 1.17 times their covalent radii and 0.7 Å of both atoms' shortest: O–Er 1.9 per nm² at 2.27–2.35 Å, O–Rb 3.7 per nm² at 2.82–3.22 Å, Ca–S 1.9 per nm² at 2.91–3.02 Å, B–Rb 2.8 per nm² at 3.12–3.51 Å, Ca–Rb 0.9 per nm² at 3.62 Å", "structure": {"cell_A": [[0.0, 8.9, 0.0], [-11.998, 0.0, 0.0], [0.0, 0.0, 50.4]], "symbols": "S Rb Er S S Rb Er S S Rb Er S S Rb Er S S Rb Er S S Rb Er S S Rb Er S S Rb Er S S Rb Er S S Rb Er S S Rb Er S S Rb Er S S Rb Er S S Rb Er S S Rb Er S S Rb Er S S Rb Er S S Rb Er S S Rb Er S S Rb Er S S Rb Er S O O B B O O Ca Ca O O B B O O O O B B O O Ca Ca O O B B O O O O B B O O Ca Ca O O B B O O O O B B O O Ca Ca O O B B O O O O B B O O Ca Ca O O B B O O O O B B O O Ca Ca O O B B O O O O B B O O Ca Ca O O B B O O O O B B O O Ca Ca O O B B O O O O B B O O Ca Ca O O B B O O O O B B O O Ca Ca O O B B O O O O B B O O Ca Ca O O B B O O O O B B O O Ca Ca O O B B O O", "substrate_atoms": 84, "positions_from_the_learned_potential_A": [[-6.0, 0.62, 6.82], [-3.99, 6.87, 6.77], [-4.0, 2.35, 7.27], [-6.0, 4.27, 7.25], [-8.0, 2.45, 9.91], [-6.0, 8.73, 10.01], [-6.0, 4.36, 10.02], [-4.0, 6.2, 10.23], [-6.0, 4.31, 12.8], [-4.0, 1.71, 13.03], [-4.0, 6.16, 13.03], [-6.0, 8.01, 13.26], [-8.0, 6.11, 15.76], [-6.0, 3.51, 15.99], [-6.0, 7.96, 15.99], [-4.0, 0.91, 16.22], [-6.0, 7.91, 18.72], [-4.0, 5.31, 18.95], [-4.0, 0.86, 18.95], [-6.0, 2.7, 19.18], [-7.97, 0.8, 21.75], [-6.0, 7.17, 22.01], [-5.98, 2.67, 22.01], [-4.06, 4.58, 22.11], [-5.97, 2.78, 24.89], [-7.98, 0.16, 25.4], [-8.0, 4.58, 24.79], [-6.08, 6.48, 25.28], [-2.0, 0.62, 6.82], [-11.99, 6.87, 6.77], [-0.0, 2.35, 7.27], [-2.0, 4.27, 7.25], [-4.0, 2.45, 9.91], [-2.0, 8.73, 10.01], [-2.0, 4.36, 10.02], [-0.0, 6.2, 10.23], [-2.0, 4.31, 12.8], [-0.0, 1.71, 13.03], [-0.0, 6.16, 13.03], [-2.0, 8.01, 13.26], [-4.0, 6.11, 15.76], [-2.0, 3.51, 15.99], [-2.0, 7.96, 15.99], [-0.0, 0.91, 16.22], [-2.0, 7.91, 18.72], [-0.0, 5.31, 18.95], [-0.0, 0.86, 18.95], [-2.0, 2.7, 19.18], [-4.01, 0.82, 21.71], [-1.99, 7.1, 21.82], [-2.01, 2.71, 21.95], [-11.95, 4.51, 22.11], [-2.12, 2.7, 24.6], [-3.98, 0.13, 24.92], [-3.96, 4.76, 24.9], [-1.86, 6.37, 24.8], [-10.0, 0.62, 6.82], [-7.99, 6.87, 6.77], [-8.0, 2.35, 7.27], [-10.0, 4.27, 7.25], [-12.0, 2.45, 9.91], [-10.0, 8.73, 10.01], [-10.0, 4.36, 10.02], [-8.0, 6.2, 10.23], [-10.0, 4.31, 12.8], [-8.0, 1.71, 13.03], [-8.0, 6.16, 13.03], [-10.0, 8.01, 13.26], [-12.0, 6.11, 15.76], [-10.0, 3.51, 15.99], [-10.0, 7.96, 15.99], [-8.0, 0.91, 16.22], [-10.0, 7.91, 18.72], [-8.0, 5.31, 18.95], [-8.0, 0.86, 18.95], [-10.0, 2.7, 19.18], [-0.02, 0.79, 21.72], [-10.04, 7.15, 22.16], [-10.0, 2.63, 21.97], [-7.99, 4.57, 22.14], [-9.9, 2.59, 24.68], [-0.07, 0.1, 25.07], [-0.01, 4.39, 24.91], [-10.01, 6.18, 25.5], [-6.08, 7.62, 43.57], [-9.98, 5.39, 43.57], [-7.35, 8.01, 43.63], [-8.71, 5.78, 43.63], [-8.49, 7.19, 43.63], [-7.57, 4.97, 43.62], [-10.85, 7.73, 42.94], [-5.2, 5.5, 42.93], [-2.51, 4.6, 42.62], [-1.55, 6.82, 42.62], [-1.4, 5.43, 42.39], [-2.66, 7.65, 42.39], [-0.22, 4.97, 42.0], [-3.85, 7.2, 42.0], [-9.94, 7.62, 40.88], [-6.12, 5.4, 40.87], [-8.69, 7.21, 40.69], [-7.37, 4.99, 40.69], [-7.57, 8.04, 40.57], [-8.49, 5.82, 40.58], [-11.07, 5.19, 40.01], [-4.98, 7.41, 40.0], [-1.57, 5.8, 39.38], [-2.49, 8.02, 39.39], [-2.69, 4.97, 39.27], [-1.37, 7.2, 39.27], [-3.96, 5.36, 39.1], [-0.11, 7.61, 39.11], [-6.11, 7.43, 37.95], [-9.95, 5.19, 37.95], [-7.37, 7.84, 37.78], [-8.69, 5.61, 37.78], [-8.49, 7.01, 37.67], [-7.57, 4.79, 37.67], [-11.04, 7.62, 37.05], [-5.04, 5.39, 37.05], [-2.49, 4.79, 36.44], [-1.56, 7.02, 36.44], [-1.37, 5.62, 36.33], [-2.69, 7.83, 36.33], [-0.11, 5.21, 36.16], [-3.95, 7.41, 36.16], [-9.95, 7.59, 35.01], [-6.11, 5.38, 35.0], [-8.69, 7.18, 34.83], [-7.37, 4.96, 34.83], [-7.57, 8.01, 34.72], [-8.49, 5.78, 34.72], [-11.02, 5.19, 34.11], [-5.02, 7.41, 34.1], [-1.58, 5.78, 33.5], [-2.49, 8.0, 33.49], [-2.7, 4.95, 33.39], [-1.37, 7.18, 33.39], [-3.96, 5.36, 33.22], [-0.11, 7.61, 33.22], [-6.07, 7.39, 32.01], [-9.93, 5.19, 32.04], [-7.33, 7.8, 31.87], [-8.67, 5.58, 31.88], [-8.45, 6.98, 31.78], [-7.56, 4.75, 31.75], [-10.99, 7.54, 31.25], [-5.03, 5.32, 31.18], [-2.46, 4.72, 30.61], [-1.59, 6.96, 30.63], [-1.35, 5.57, 30.47], [-2.72, 7.74, 30.42], [-0.08, 5.18, 30.27], [-3.94, 7.29, 30.12], [-9.83, 7.63, 29.18], [-6.11, 5.24, 29.05], [-8.61, 7.18, 28.89], [-7.38, 4.9, 28.83], [-7.49, 7.99, 28.64], [-8.46, 5.78, 28.78], [-11.06, 5.54, 28.2], [-5.02, 7.13, 28.1], [-1.65, 5.97, 27.94], [-2.44, 8.24, 27.62], [-2.62, 5.03, 27.66], [-1.36, 7.35, 27.7], [-3.87, 5.26, 27.22], [-0.09, 7.71, 27.69], [-6.08, 3.17, 43.57], [-9.98, 0.94, 43.57], [-7.35, 3.56, 43.63], [-8.71, 1.33, 43.63], [-8.49, 2.74, 43.63], [-7.57, 0.52, 43.62], [-10.85, 3.28, 42.94], [-5.2, 1.05, 42.93], [-2.51, 0.15, 42.62], [-1.55, 2.37, 42.62], [-1.4, 0.98, 42.39], [-2.66, 3.2, 42.39], [-0.22, 0.52, 42.0], [-3.85, 2.75, 42.0], [-9.94, 3.17, 40.88], [-6.12, 0.95, 40.87], [-8.69, 2.76, 40.69], [-7.37, 0.54, 40.69], [-7.57, 3.59, 40.57], [-8.49, 1.37, 40.58], [-11.07, 0.74, 40.01], [-4.98, 2.96, 40.0], [-1.57, 1.35, 39.38], [-2.49, 3.57, 39.39], [-2.69, 0.52, 39.27], [-1.37, 2.75, 39.27], [-3.96, 0.91, 39.1], [-0.11, 3.16, 39.11], [-6.11, 2.98, 37.95], [-9.95, 0.74, 37.95], [-7.37, 3.39, 37.78], [-8.69, 1.16, 37.78], [-8.49, 2.56, 37.67], [-7.57, 0.34, 37.67], [-11.04, 3.17, 37.05], [-5.04, 0.94, 37.05], [-2.49, 0.34, 36.44], [-1.56, 2.57, 36.44], [-1.37, 1.17, 36.33], [-2.69, 3.38, 36.33], [-0.11, 0.76, 36.16], [-3.95, 2.96, 36.16], [-9.95, 3.14, 35.01], [-6.11, 0.93, 35.0], [-8.69, 2.73, 34.83], [-7.37, 0.51, 34.83], [-7.57, 3.56, 34.72], [-8.49, 1.33, 34.72], [-11.02, 0.74, 34.11], [-5.02, 2.96, 34.1], [-1.58, 1.33, 33.5], [-2.49, 3.55, 33.49], [-2.7, 0.5, 33.39], [-1.37, 2.73, 33.39], [-3.96, 0.91, 33.22], [-0.11, 3.16, 33.22], [-6.1, 2.94, 32.03], [-9.93, 0.7, 32.03], [-7.36, 3.34, 31.87], [-8.68, 1.12, 31.86], [-8.48, 2.52, 31.74], [-7.54, 0.3, 31.74], [-11.01, 3.2, 31.18], [-5.04, 0.93, 31.15], [-2.55, 0.25, 30.57], [-1.6, 2.48, 30.61], [-1.42, 1.08, 30.52], [-2.7, 3.34, 30.47], [-0.16, 0.65, 30.4], [-3.97, 2.96, 30.28], [-9.99, 2.99, 29.06], [-6.13, 0.98, 29.04], [-8.74, 2.67, 28.74], [-7.33, 0.51, 28.78], [-7.65, 3.53, 28.57], [-8.48, 1.28, 28.51], [-11.0, 0.69, 28.51], [-4.97, 2.95, 28.21], [-1.3, 1.53, 27.64], [-2.34, 3.68, 27.89], [-2.52, 0.76, 27.6], [-1.23, 2.96, 27.48], [-3.73, 1.26, 27.47], [-0.12, 3.57, 27.04]], "relaxed_positions_A": [[-6.0, 0.62, 6.82], [-3.99, 6.87, 6.77], [-4.0, 2.35, 7.27], [-6.0, 4.27, 7.25], [-8.0, 2.45, 9.91], [-6.0, 8.73, 10.01], [-6.0, 4.36, 10.02], [-4.0, 6.2, 10.23], [-6.0, 4.31, 12.8], [-4.0, 1.71, 13.03], [-4.0, 6.16, 13.03], [-6.0, 8.01, 13.26], [-8.0, 6.11, 15.76], [-6.0, 3.51, 15.99], [-6.0, 7.96, 15.99], [-4.0, 0.91, 16.22], [-6.0, 7.91, 18.72], [-4.0, 5.31, 18.95], [-4.0, 0.86, 18.95], [-6.0, 2.7, 19.18], [-7.97, 0.81, 21.73], [-6.0, 7.16, 21.96], [-5.98, 2.66, 21.93], [-4.05, 4.55, 22.1], [-5.97, 2.78, 24.89], [-7.99, 0.12, 25.28], [-8.0, 4.53, 24.72], [-6.09, 6.43, 25.24], [-2.0, 0.62, 6.82], [-11.99, 6.87, 6.77], [0.0, 2.35, 7.27], [-2.0, 4.27, 7.25], [-4.0, 2.45, 9.91], [-2.0, 8.73, 10.01], [-2.0, 4.36, 10.02], [-0.0, 6.2, 10.23], [-2.0, 4.31, 12.8], [0.0, 1.71, 13.03], [0.0, 6.16, 13.03], [-2.0, 8.01, 13.26], [-4.0, 6.11, 15.76], [-2.0, 3.51, 15.99], [-2.0, 7.96, 15.99], [0.0, 0.91, 16.22], [-2.0, 7.91, 18.72], [0.0, 5.31, 18.95], [0.0, 0.86, 18.95], [-2.0, 2.7, 19.18], [-4.01, 0.84, 21.68], [-1.99, 7.1, 21.81], [-2.01, 2.69, 21.91], [-11.95, 4.47, 22.1], [-2.13, 2.69, 24.57], [-3.99, 0.12, 24.85], [-3.97, 4.72, 24.83], [-1.87, 6.3, 24.81], [-10.0, 0.62, 6.82], [-7.99, 6.87, 6.77], [-8.0, 2.35, 7.27], [-10.0, 4.27, 7.25], [-12.0, 2.45, 9.91], [-10.0, 8.73, 10.01], [-10.0, 4.36, 10.02], [-8.0, 6.2, 10.23], [-10.0, 4.31, 12.8], [-8.0, 1.71, 13.03], [-8.0, 6.16, 13.03], [-10.0, 8.01, 13.26], [-12.0, 6.11, 15.76], [-10.0, 3.51, 15.99], [-10.0, 7.96, 15.99], [-8.0, 0.91, 16.22], [-10.0, 7.91, 18.72], [-8.0, 5.31, 18.95], [-8.0, 0.86, 18.95], [-10.0, 2.7, 19.18], [-0.02, 0.81, 21.7], [-10.03, 7.15, 22.09], [-10.0, 2.61, 21.92], [-7.99, 4.53, 22.13], [-9.9, 2.58, 24.63], [-0.09, 0.05, 24.97], [-0.01, 4.34, 24.83], [-10.01, 6.12, 25.45], [-6.09, 7.59, 43.47], [-9.98, 5.37, 43.47], [-7.35, 7.98, 43.52], [-8.72, 5.76, 43.52], [-8.49, 7.17, 43.53], [-7.57, 4.94, 43.52], [-10.86, 7.7, 42.84], [-5.21, 5.48, 42.83], [-2.51, 4.57, 42.52], [-1.55, 6.8, 42.52], [-1.4, 5.4, 42.28], [-2.66, 7.63, 42.28], [-0.22, 4.95, 41.9], [-3.85, 7.17, 41.9], [-9.95, 7.6, 40.78], [-6.12, 5.38, 40.77], [-8.69, 7.19, 40.59], [-7.37, 4.96, 40.59], [-7.57, 8.02, 40.47], [-8.49, 5.79, 40.48], [-11.07, 5.16, 39.91], [-4.99, 7.39, 39.9], [-1.57, 5.77, 39.28], [-2.49, 7.99, 39.29], [-2.7, 4.94, 39.17], [-1.37, 7.17, 39.17], [-3.96, 5.33, 39.0], [-0.11, 7.58, 39.01], [-6.11, 7.4, 37.85], [-9.95, 5.17, 37.85], [-7.37, 7.81, 37.68], [-8.7, 5.58, 37.68], [-8.49, 6.99, 37.57], [-7.57, 4.77, 37.57], [-11.04, 7.59, 36.95], [-5.04, 5.36, 36.95], [-2.49, 4.76, 36.34], [-1.57, 6.99, 36.34], [-1.37, 5.59, 36.23], [-2.69, 7.81, 36.23], [-0.11, 5.18, 36.06], [-3.95, 7.39, 36.06], [-9.95, 7.56, 34.91], [-6.11, 5.35, 34.9], [-8.69, 7.16, 34.73], [-7.37, 4.94, 34.73], [-7.57, 7.99, 34.62], [-8.49, 5.76, 34.62], [-11.02, 5.16, 34.01], [-5.02, 7.39, 34.0], [-1.58, 5.76, 33.4], [-2.5, 7.98, 33.39], [-2.7, 4.93, 33.29], [-1.37, 7.16, 33.29], [-3.96, 5.33, 33.11], [-0.11, 7.58, 33.12], [-6.08, 7.36, 31.94], [-9.93, 5.15, 31.97], [-7.33, 7.77, 31.79], [-8.67, 5.55, 31.8], [-8.46, 6.95, 31.7], [-7.56, 4.72, 31.66], [-11.01, 7.54, 31.13], [-5.02, 5.31, 31.06], [-2.46, 4.73, 30.52], [-1.59, 6.97, 30.55], [-1.36, 5.57, 30.38], [-2.72, 7.75, 30.33], [-0.08, 5.2, 30.2], [-3.95, 7.31, 30.04], [-9.83, 7.64, 29.11], [-6.11, 5.25, 28.96], [-8.61, 7.19, 28.81], [-7.38, 4.91, 28.75], [-7.49, 8.0, 28.56], [-8.46, 5.79, 28.72], [-11.05, 5.48, 28.1], [-5.0, 7.09, 27.98], [-1.67, 5.93, 27.91], [-2.44, 8.2, 27.55], [-2.62, 4.98, 27.58], [-1.37, 7.3, 27.62], [-3.87, 5.19, 27.13], [-0.09, 7.65, 27.63], [-6.09, 3.14, 43.47], [-9.98, 0.92, 43.47], [-7.35, 3.53, 43.52], [-8.72, 1.31, 43.52], [-8.49, 2.72, 43.53], [-7.57, 0.49, 43.52], [-10.86, 3.25, 42.84], [-5.21, 1.03, 42.83], [-2.51, 0.12, 42.52], [-1.55, 2.35, 42.52], [-1.4, 0.95, 42.28], [-2.66, 3.18, 42.28], [-0.22, 0.5, 41.9], [-3.85, 2.72, 41.9], [-9.95, 3.15, 40.78], [-6.12, 0.93, 40.77], [-8.69, 2.74, 40.59], [-7.37, 0.51, 40.59], [-7.57, 3.57, 40.47], [-8.49, 1.34, 40.48], [-11.07, 0.71, 39.91], [-4.99, 2.94, 39.9], [-1.57, 1.32, 39.28], [-2.49, 3.54, 39.29], [-2.7, 0.49, 39.17], [-1.37, 2.72, 39.17], [-3.96, 0.88, 39.0], [-0.11, 3.13, 39.01], [-6.11, 2.95, 37.85], [-9.95, 0.72, 37.85], [-7.37, 3.36, 37.68], [-8.7, 1.13, 37.68], [-8.49, 2.54, 37.57], [-7.57, 0.32, 37.57], [-11.04, 3.14, 36.95], [-5.04, 0.91, 36.95], [-2.49, 0.31, 36.34], [-1.57, 2.54, 36.34], [-1.37, 1.14, 36.23], [-2.69, 3.36, 36.23], [-0.11, 0.73, 36.06], [-3.95, 2.94, 36.06], [-9.95, 3.11, 34.91], [-6.11, 0.9, 34.9], [-8.69, 2.71, 34.73], [-7.37, 0.49, 34.73], [-7.57, 3.54, 34.62], [-8.49, 1.31, 34.62], [-11.02, 0.71, 34.01], [-5.02, 2.94, 34.0], [-1.58, 1.31, 33.4], [-2.5, 3.53, 33.39], [-2.7, 0.48, 33.29], [-1.37, 2.71, 33.29], [-3.96, 0.88, 33.11], [-0.11, 3.13, 33.12], [-6.11, 2.9, 31.96], [-9.92, 0.66, 31.97], [-7.36, 3.31, 31.78], [-8.68, 1.08, 31.79], [-8.49, 2.49, 31.66], [-7.54, 0.27, 31.66], [-11.03, 3.2, 31.06], [-5.02, 0.93, 31.02], [-2.54, 0.26, 30.48], [-1.6, 2.49, 30.52], [-1.41, 1.09, 30.42], [-2.7, 3.34, 30.36], [-0.15, 0.67, 30.28], [-3.97, 2.97, 30.18], [-10.0, 3.03, 28.97], [-6.15, 1.01, 28.98], [-8.75, 2.69, 28.67], [-7.35, 0.52, 28.71], [-7.65, 3.54, 28.51], [-8.5, 1.29, 28.45], [-11.0, 0.67, 28.37], [-4.98, 2.94, 28.07], [-1.3, 1.49, 27.55], [-2.33, 3.63, 27.84], [-2.52, 0.72, 27.54], [-1.23, 2.91, 27.39], [-3.73, 1.21, 27.43], [-0.13, 3.54, 26.95]], "largest_force_eV_per_A": 0.07}, "notes_on_the_results": {"warnings": ["In the slab of CaB₂O₄, the elements' potentials have shifted from the bulk's by amounts that differ by 0.41 eV, and their mean places its edges."]}, "run_times": ["structure search with the learned potential PET-MAD and D3 (252 atoms): 882 s on 16 vCPUs (AMD EPYC).", "r²SCAN+rVV10 potentials and edges of a bulk crystal in our DFT code, 2 runs (4 to 28 atoms): 9 to 11 s each on 16 vCPUs (AMD EPYC, Intel Xeon).", "HSE06 band edges of a bulk crystal in our DFT code (4 atoms): 19 s on 16 vCPUs (AMD EPYC).", "HSE06 band edges of a bulk crystal in our DFT code (28 atoms): 10 s on 60 vCPUs (AMD EPYC).", "r²SCAN+rVV10 relaxation of a slab in our DFT code, 3 runs (84 to 252 atoms): 206 to 1,322 s each on 16 vCPUs (Intel Xeon).", "r²SCAN+rVV10 single point of a slab in our DFT code, 3 runs (84 to 252 atoms): 70 to 1,184 s each on 16 vCPUs (Intel Xeon)."]}